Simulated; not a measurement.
{"material": "amorphous Sb₁₃Ge₉S₅₅.₄Te₂₂.₆", "family": "chalcogenide glasses", "design": {"Ge": 9, "As": 0, "Sb": 13, "Si": 0, "Ga": 0, "chalcogens": {"S": 71, "Te": 29}}, "nominal_atomic_percent": {"Sb": 13, "Ge": 9, "S": 55.38, "Te": 22.62}, "method": "One small cell of this glass. Two learned potentials were used, both NEPs fitted to r²SCAN-D3. The second is the first, fitted further with 1,739 structures of Sb with S, Se or Te. The second quenched this cell from the melt, at the density of its own larger glasses. The first's quench, which is also among the runs, only gave the glass's own record its density. r²SCAN-D3 in the DFT code relaxed the atoms without spin, with the volume held, and HSE06 was run on the result. A gap lies between a cell's highest filled and lowest empty levels at Γ. The gap without tail states leaves about four orbitals per hundred atoms out of each band. The formation energy is from the elements' crystals, with no correction. The quench is many orders of magnitude faster than any real melt's, and the glass has no hydrogen or pores, so a deposited film may be denser or lighter. This composition may crystallise or unmix when it is really melted. The potentials' structures are approximate, which can leave the gaps a little too narrow, and the second's haven't been compared with measurements.", "check_against_measurements": "None of these values has been checked against measurements.", "atoms_in_the_cell": {"Ge": 7, "S": 42, "Sb": 10, "Te": 17}, "shows_crystalline_order": false, "formation_energy_ev_per_atom": -0.102, "r2scan_gap_ev": null, "r2scan_gap_without_tail_states_ev": 1.623, "hse06_gap_ev": null, "hse06_gap_without_tail_states_ev": 2.152, "relaxation": {"converged": true, "largest_force_left_ev_per_angstrom": 0.038}, "structure_from_the_learned_potential": {"cubic_cell_side_angstrom": 13.165, "positions_angstrom": {"Ge": [[11.657, 4.376, 9.34], [4.228, 7.701, 4.936], [1.7, 9.093, 6.908], [9.066, 10.939, 9.903], [11.73, 4.136, 3.035], [5.572, 3.931, 12.382], [6.154, 5.696, 10.095]], "S": [[7.22, 4.759, 8.386], [1.99, 6.527, 12.99], [0.622, 4.13, 2.219], [7.274, 5.357, 12.001], [1.413, 11.468, 2.502], [6.15, 8.69, 4.371], [3.641, 0.737, 5.443], [7.61, 5.378, 5.042], [12.489, 8.171, 1.402], [11.625, 4.814, 12.977], [6.085, 1.171, 0.938], [0.208, 0.969, 10.933], [0.768, 0.127, 1.87], [11.168, 2.036, 3.43], [5.136, 7.884, 0.46], [4.321, 4.474, 10.586], [3.652, 12.019, 10.534], [4.414, 6.286, 6.634], [8.245, 10.166, 7.976], [1.494, 3.239, 3.87], [2.966, 1.777, 12.436], [5.98, 9.72, 0.842], [1.423, 10.084, 12.291], [0.236, 10.773, 6.681], [11.61, 5.328, 4.912], [6.256, 0.061, 8.269], [10.199, 12.869, 9.641], [0.815, 7.087, 6.63], [9.503, 8.25, 3.472], [3.127, 9.61, 5.283], [2.642, 9.009, 8.912], [10.583, 9.614, 10.885], [2.877, 12.922, 7.069], [6.332, 1.821, 12.179], [7.213, 11.114, 11.1], [4.649, 4.373, 1.165], [3.352, 6.413, 3.348], [4.554, 11.16, 0.59], [10.35, 4.952, 1.423], [11.387, 2.866, 7.739], [5.772, 7.734, 9.592], [0.916, 2.095, 12.483]], "Sb": [[4.062, 0.804, 9.056], [0.147, 7.965, 12.224], [1.495, 10.944, 9.972], [0.176, 1.129, 4.15], [6.823, 6.796, 7.037], [2.875, 8.042, 1.527], [5.992, 10.853, 8.95], [10.113, 8.703, 1.135], [3.818, 2.092, 1.612], [7.412, 6.929, 3.192]], "Te": [[9.927, 11.312, 4.982], [4.458, 2.966, 6.024], [9.494, 0.501, 6.353], [11.332, 12.977, 11.775], [11.235, 9.753, 6.938], [7.427, 1.459, 4.786], [0.949, 4.889, 9.951], [10.949, 11.401, 1.637], [9.473, 7.424, 10.712], [10.343, 3.502, 11.408], [3.901, 11.868, 2.816], [0.342, 1.583, 7.487], [6.991, 12.116, 3.613], [8.529, 12.661, 1.232], [12.999, 7.24, 4.396], [2.057, 3.818, 7.56], [10.723, 6.626, 8.391]]}}, "structure_relaxed_by_dft": {"cubic_cell_side_angstrom": 13.165, "positions_angstrom": {"Ge": [[11.93, 4.683, 8.538], [4.03, 7.707, 5.068], [0.986, 8.633, 6.686], [9.573, 11.084, 10.32], [11.851, 4.137, 2.153], [5.793, 3.876, 12.652], [6.236, 5.611, 10.302]], "S": [[7.474, 5.038, 8.54], [1.703, 6.351, 0.121], [0.911, 3.885, 2.12], [7.246, 5.541, 12.303], [1.343, 11.545, 2.128], [5.942, 8.731, 4.556], [3.836, 1.406, 5.5], [7.527, 5.435, 5.203], [12.228, 8.495, 1.236], [12.108, 4.071, 12.025], [6.125, 1.532, 1.842], [0.637, 0.64, 11.0], [0.682, 0.211, 1.425], [10.93, 2.13, 2.483], [4.455, 8.082, 0.108], [4.844, 3.874, 10.631], [3.412, 11.04, 9.281], [4.324, 6.36, 6.795], [8.076, 10.666, 8.739], [0.971, 2.948, 3.961], [3.482, 1.065, 12.626], [5.734, 9.474, 0.882], [1.3, 9.805, 12.025], [12.87, 10.359, 6.033], [11.152, 5.547, 3.721], [6.0, 0.207, 10.126], [10.719, 12.981, 10.041], [0.519, 6.585, 5.997], [9.096, 8.226, 3.477], [2.713, 9.456, 5.494], [1.305, 8.348, 8.853], [10.91, 9.308, 10.754], [4.471, 13.092, 6.75], [6.857, 1.951, 13.131], [8.247, 11.377, 12.084], [4.314, 4.328, 1.036], [3.464, 6.346, 3.407], [4.874, 11.324, 0.631], [11.065, 5.132, 0.306], [11.903, 3.409, 6.684], [5.526, 7.59, 9.758], [1.785, 2.029, 11.883]], "Sb": [[3.754, 0.299, 9.163], [13.151, 7.732, 12.197], [1.008, 10.614, 9.728], [12.772, 0.928, 3.571], [6.644, 7.086, 7.43], [2.584, 7.957, 1.741], [6.329, 10.988, 10.553], [9.76, 8.961, 1.244], [3.695, 2.047, 1.759], [7.035, 6.856, 3.296]], "Te": [[10.636, 13.034, 6.386], [5.456, 3.41, 5.431], [8.646, 1.189, 7.646], [11.766, 13.065, 12.293], [10.599, 10.192, 6.942], [7.663, 1.761, 5.022], [1.138, 4.711, 9.612], [10.661, 11.313, 2.449], [9.617, 7.377, 10.084], [10.487, 3.428, 10.339], [3.697, 11.845, 2.705], [0.336, 1.679, 7.224], [6.88, 12.233, 4.592], [8.111, 12.247, 2.171], [12.824, 7.257, 3.716], [2.398, 3.49, 7.502], [10.788, 6.908, 7.639]]}}, "notes_on_the_results": {"why_null": "Values of r2scan_gap_ev and hse06_gap_ev that aren't known to be sound are left out."}, "run_times": ["the first learned potential's quench at 0.5 K/ps in LAMMPS, 4 melts to a run, 4 runs (399 to 401 atoms): 4,825 to 6,165 s each on 4 vCPUs (AMD EPYC, Intel Xeon).", "the second learned potential's quench at 0.5 K/ps in LAMMPS, 16 melts to a run: 5,559 s on 16 vCPUs (AMD EPYC).", "the second learned potential's quench of small cells in LAMMPS, 6 cells to a run: 138 s on 8 vCPUs (AMD EPYC).", "r²SCAN-D3 relaxation of the atoms in the DFT code, 6 cells to a run: 612 s on 16 vCPUs (Intel Xeon).", "HSE06 single point, 6 cells to a run: 339 s on 16 vCPUs (Intel Xeon).", "r²SCAN-D3 single point, 6 cells to a run: 95 s on 16 vCPUs (Intel Xeon)."]}